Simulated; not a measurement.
{"formula": "Na3TlCl6", "space_group": "P-31c", "property": "orbital make-up of the electronic states", "method": {"name": "r²SCAN+rVV10, with Löwdin's projections of the states", "program": "our DFT code", "known_error": "In our tests on 61 crystals, our DFT code and VASP agreed within 0.05 eV on a centre and 1 point on a share nine times in ten, but another choice of orbitals often changes a share by 10 to 60% of itself, and typically moves a centre by 0.1 eV, or by 0.3 for an early metal's d and 0.7 for a metal's p."}, "notes": ["Our DFT code projects the states on free atoms' orbitals, made orthogonal by Löwdin's method, and our own script averages over energy, so counts and shares are approximate.", "A shell's centre is the mean energy of the middle 80% of its filled states, over all its element's atoms, and its marks are the means around their 10% and 90% points. Its count includes its share of the bonds, so a formally empty shell has one too.", "Energies are from the valence-band top, and states are counted down to −17 eV. A shell may have gaps between its marks, so its centre is a mean and needn't be a level. Weight in a distant band can pull a mark far out, and the centre too.", "The shares of the highest filled and the lowest empty state are means over any states that are degenerate with them. Those within 0.3 eV can differ, since a flatter band nearby can outweigh that state.", "The rest of the states lies in shells that aren't named, such as most elements' outer s, or in no orbital, as between the atoms. Most metals' empty p shells aren't projected on, so their neighbours' counts and shares take in part of that weight.", "These states are calculated without spin–orbit coupling, which would split Tl 6p.", "The remaining notes are on the crystal's structure and ground state.", "The gap of a halide in r²SCAN+rVV10 is typically 25 to 35% too narrow, by our tests."], "values": {"filled_shells": {"Tl 6s": {"electrons_per_atom": 1.0, "centre_eV": -5.26, "lower_mark_eV": -11.8, "upper_mark_eV": -4.7}, "Tl 6p": {"electrons_per_atom": 1.3, "centre_eV": null, "lower_mark_eV": null, "upper_mark_eV": -1.8}, "Cl 3p": {"electrons_per_atom": 5.6, "centre_eV": -0.87, "lower_mark_eV": -2.3, "upper_mark_eV": -0.1}}, "shares_within_0.3_eV_of_the_valence_band_top_percent": {"Cl 3p": 98, "the rest": 2}, "shares_within_0.3_eV_of_the_conduction_band_bottom_percent": {"Cl 3p": 48, "Tl 6s": 43, "the rest": 8}, "shares_of_the_highest_filled_state_percent": {"Cl 3p": 97, "the rest": 3}, "shares_of_the_lowest_empty_state_percent": {"Cl 3p": 42, "Tl 6s": 40, "the rest": 18}}, "structure": {"cell": {"a": 6.855, "c": 12.467}, "sites": [["Na", "2a", 0, 0, 0.25], ["Na", "4f", "1/3", "2/3", 0.5356], ["Tl", "2c", "1/3", "2/3", 0.25], ["Cl", "12i", 0.0401, 0.3529, 0.1247]], "relaxed_in": "r²SCAN+rVV10", "starting_structure": "a guess, made by putting other elements into another crystal's structure, and relaxing or resizing it with learned potentials"}, "ground_state": {"method": "r²SCAN+rVV10", "program": "our DFT code", "energy_above_hull_meV_per_atom": 0, "magnetic_order": "none"}, "notes_on_the_results": {"notes": ["Part of Tl 6p lies far down, among the s bands, which pull its lower mark down to −13.3 eV, and can pull its centre too, which comes out at −6.19 eV, so neither is given as a value."]}, "run_times": {"this_property": ["Our DFT code, r²SCAN+rVV10 single point with density of states (20 atoms, 75 k-points, 500-point k-mesh for the density of states): 30 s on 16 vCPUs (Intel Xeon)."]}}